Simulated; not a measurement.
{"formula": "ZrNiCu", "space_group": "Cmcm", "property": "pair of antisites", "of": {"defect": "Cu and Ni on each other's sites", "charge": 0}, "method": {"name": "r²SCAN supercell, relaxed in a fixed cell", "program": "dft", "known_error": "It wasn't checked against measurement; in our tests larger cells changed it by up to 0.52 eV, and may change it by more where the two atoms aren't neighbours or leave their sites."}, "notes": ["Two nearby atoms of unlike elements, from among Cu, Ni and Zr, were exchanged in a supercell of 48 atoms that repeats every 9.5 Å, and all atoms were relaxed in the fixed cell."], "values": {"energy_to_exchange_two_nearby_atoms_eV": 0.44}, "structure": {"cell": {"a": 4.023, "b": 8.819, "c": 4.981}, "sites": [["Zr", "4c", 0, 0.2975, 0.25], ["Ni", "4c", 0, 0.5978, 0.25], ["Cu", "4a", 0, 0, 0]], "relaxed_in": "r²SCAN", "starting_structure": "a guess, made by putting other elements into another crystal's structure, and relaxing or resizing it with learned potentials"}, "ground_state": {"method": "r²SCAN", "program": "dft", "energy_above_hull_meV_per_atom": 0, "magnetic_order": "none"}, "notes_on_the_results": {"notes": ["The cheapest pair that stays exchanged is Cu–Ni (2.52 Å), whose exchange takes 0.44 eV.", "The mean distance to the atoms that were nearest to each site goes from 2.51 to 2.50 Å with Ni on Cu's site (3 Cu and 3 Ni) and from 2.60 to 2.62 Å with Cu on Ni's site (5 Zr, 1 Ni and 3 Cu, which end at 2.51 to 2.75 Å).", "A learned potential (PET-OMat) gave DFT its first guess, and found no other low minimum by pushing the atoms around this pair, leaving aside any in which it goes back. Ni–Zr (2.67 Å) doesn't count, since on relaxing one of the two atoms goes back to its own site. Further pairs were relaxed only with that potential, which puts Cu–Zr (2.96 Å), Cu–Zr (2.90 Å) and Ni–Zr (2.65 Å) higher, though it can misrank them."]}, "run_times": {"this_property": ["The learned potential PET-OMat, relaxations of a supercell with an antisite pair (48 atoms, 5 defect positions): 33 s on 16 vCPUs (AMD EPYC).", "r²SCAN relaxation in a fixed cell, 3 runs (48 atoms, 3×3×3 k-mesh): from 91 s (4 steps) to 4.5 min (12 steps) on 16 vCPUs (Intel Xeon), summing to 7.9 min.", "r²SCAN single point, 6 runs: from 36 s (6 atoms, 1,728 k-points) to 4.9 min (48 atoms, 6×6×6 k-mesh) on 16 vCPUs (Intel Xeon), summing to 20 min.", "r²SCAN single point (6 atoms, 216 k-points): 24 s on 4 vCPUs (Intel Xeon).", "Together these used 7.7 vCPU-hours.", "Its runs, timed or not, include those on the perfect crystal."]}}